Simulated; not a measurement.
{"series": "Ordered monolayers: R–SH → RS* + ½ H₂; bare Mo(110); 2.86 molecules per nm²", "what_changes": "the tail", "about": "These values are gathered from the members' own records, and the series may have further members that aren't given here. A pair of members is compared in the methods that have both. The methods disagree on it if two put it in opposite orders, each by more than any stated margin, and it's otherwise too close to tell if one is within that margin. Signs are counted likewise. A percentage is null where the mean size is within the margin. Agreement between methods doesn't show that they're right.", "quantities": [{"quantity": "the energy of the equation, per molecule, in eV", "methods_and_checks": ["Plane-wave PAW DFT in VASP 6.6.1, at 0 K with no vibrations. rev-vdW-DF2 relaxed the structures, and r²SCAN+rVV10, optB88-vdW and BEEF-vdW are single points on those. These calculations missed our marks against measured monolayers, as their changes of work function are off by 69 to 87%, mostly too negative, and their energies are unchecked. A second, harder search of 55 random layers found a packing over 0.1 eV lower for 3 of them, by up to 0.3 eV (16%). It moved their changes of work function, which depend strongly on the packing, by about 0.14 eV (12%) on average, and by up to 1.6 eV."], "members": [{"member": "R = 1H,1H,2H,2H-perfluorohexyl", "rev-vdW-DF2": -2.92, "r²SCAN+rVV10": -3.17, "optB88-vdW": -3.11, "BEEF-vdW": -2.68}, {"member": "R = pentafluorophenyl", "note": "A ring has leant over, and binds the metal through its own carbons, so its values are unlike an upright layer's, which in BEEF-vdW is often the lower. Another packing fell 1.47 eV a molecule lower in rev-vdW-DF2, as its C–F bond parted, so this layer may not last.", "rev-vdW-DF2": -3.21, "r²SCAN+rVV10": -3.47, "optB88-vdW": -3.14, "BEEF-vdW": -2.52}, {"member": "R = 1H,1H,2H,2H-perfluorodecyl", "rev-vdW-DF2": -3.17, "r²SCAN+rVV10": -3.5, "optB88-vdW": -3.58, "BEEF-vdW": -3.06}], "agreement": {"margin": 0.1, "all methods": {"on_each_member's_sign": {"agree": 3, "disagree": 0}, "on_each_pair's_order": {"agree": 1, "disagree": 1, "too_close_to_tell": 1}}, "r²SCAN+rVV10 against rev-vdW-DF2": {"on_each_member's_sign": {"agree": 3, "disagree": 0}, "on_each_pair's_order": {"agree": 2, "disagree": 0, "too_close_to_tell": 1}, "mean_difference": -0.28, "mean_absolute_difference_as_percent_of_the_mean_size": 9.0, "mean_absolute_difference_in_changes_between_members_as_percent_of_their_mean_size": 27.6}, "optB88-vdW against rev-vdW-DF2": {"on_each_member's_sign": {"agree": 3, "disagree": 0}, "on_each_pair's_order": {"agree": 1, "disagree": 0, "too_close_to_tell": 2}, "mean_difference": -0.177, "mean_absolute_difference_as_percent_of_the_mean_size": 7.2, "mean_absolute_difference_in_changes_between_members_as_percent_of_their_mean_size": 165.5}, "BEEF-vdW against rev-vdW-DF2": {"on_each_member's_sign": {"agree": 3, "disagree": 0}, "on_each_pair's_order": {"agree": 1, "disagree": 1, "too_close_to_tell": 1}, "mean_difference": 0.347, "mean_absolute_difference_as_percent_of_the_mean_size": 11.2, "mean_absolute_difference_in_changes_between_members_as_percent_of_their_mean_size": 200.0}}}, {"quantity": "the change of work function, in eV", "methods_and_checks": ["Plane-wave PAW DFT in VASP 6.6.1, at 0 K with no vibrations. rev-vdW-DF2 relaxed the structures, and r²SCAN+rVV10, optB88-vdW and BEEF-vdW are single points on those. These calculations missed our marks against measured monolayers, as their changes of work function are off by 69 to 87%, mostly too negative, and their energies are unchecked. A second, harder search of 55 random layers found a packing over 0.1 eV lower for 3 of them, by up to 0.3 eV (16%). It moved their changes of work function, which depend strongly on the packing, by about 0.14 eV (12%) on average, and by up to 1.6 eV."], "members": [{"member": "R = 1H,1H,2H,2H-perfluorohexyl", "rev-vdW-DF2": -0.18, "r²SCAN+rVV10": -0.23, "optB88-vdW": -0.14, "BEEF-vdW": -0.04}, {"member": "R = pentafluorophenyl", "note": "A ring has leant over, and binds the metal through its own carbons, so its values are unlike an upright layer's, which in BEEF-vdW is often the lower. Another packing fell 1.47 eV a molecule lower in rev-vdW-DF2, as its C–F bond parted, so this layer may not last.", "rev-vdW-DF2": 0.5, "r²SCAN+rVV10": 0.43, "optB88-vdW": 0.57, "BEEF-vdW": 0.71}, {"member": "R = 1H,1H,2H,2H-perfluorodecyl", "rev-vdW-DF2": -0.16, "r²SCAN+rVV10": -0.22, "optB88-vdW": -0.14, "BEEF-vdW": -0.03}], "agreement": {"margin": 0.3, "all methods": {"on_each_member's_sign": {"agree": 1, "disagree": 0, "too_close_to_tell": 2}, "on_each_pair's_order": {"agree": 2, "disagree": 0, "too_close_to_tell": 1}}, "r²SCAN+rVV10 against rev-vdW-DF2": {"on_each_member's_sign": {"agree": 1, "disagree": 0, "too_close_to_tell": 2}, "on_each_pair's_order": {"agree": 2, "disagree": 0, "too_close_to_tell": 1}, "mean_difference": -0.06, "mean_absolute_difference_as_percent_of_the_mean_size": null, "mean_absolute_difference_in_changes_between_members_as_percent_of_their_mean_size": 2.9}, "optB88-vdW against rev-vdW-DF2": {"on_each_member's_sign": {"agree": 1, "disagree": 0, "too_close_to_tell": 2}, "on_each_pair's_order": {"agree": 2, "disagree": 0, "too_close_to_tell": 1}, "mean_difference": 0.0433, "mean_absolute_difference_as_percent_of_the_mean_size": null, "mean_absolute_difference_in_changes_between_members_as_percent_of_their_mean_size": 7.4}, "BEEF-vdW against rev-vdW-DF2": {"on_each_member's_sign": {"agree": 1, "disagree": 0, "too_close_to_tell": 2}, "on_each_pair's_order": {"agree": 2, "disagree": 0, "too_close_to_tell": 1}, "mean_difference": 0.16, "mean_absolute_difference_as_percent_of_the_mean_size": null, "mean_absolute_difference_in_changes_between_members_as_percent_of_their_mean_size": 11.8}}}]}